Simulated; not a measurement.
{"series": "Wet etching by water, helped by NH₃, with 3 further water molecules: Si(OH)₂ in a ring of O and SiH₂", "what_changes": "the ring's size", "about": "These values are gathered from the members' own records, and the series may have further members that aren't given here. A pair of members is compared in the methods that have both. The methods disagree on it if two put it in opposite orders, each by more than any stated margin, and it's otherwise too close to tell if one is within that margin. Signs are counted likewise. A percentage is null where the mean size is within the margin. Agreement between methods doesn't show that they're right.", "quantities": [{"quantity": "the free-energy barrier at 25 °C, in kJ/mol, as the largest rise from the separate reactants, their complex or an intermediate", "methods_and_checks": ["Each cluster is a free molecule, whose name gives the bond that breaks after a dash, or as atoms 1 and 2 of its SMILES, and one step's rate isn't a film's etch rate. The functionals' values are def2-TZVPD single points by PySCF 2.15.1, in SMD water unless another continuum is named, on B3LYP-D4's structures, which a learned potential proposed, and with B3LYP-D4's vibrations. Any CCSD(T) is Psi4 1.11's DLPNO, with MP2's correction to the basis limit and ωB97M-V's solvation. The separate reactants are the cluster alone, and the etchant with its waters, each at 1 mol/L but for water, which is pure. Every method's barrier is along the path whose top is the lowest found by ωB97M-V, though it may start from a minimum beside that path, and every method's highest free energy is on that same path, which needn't be the lowest by the other methods. These calculations missed their check against measurements. ωB97M-V's barriers are 13 kJ/mol (17%) off on average for molecules in water, and order 49 of 53 clearly different pairs rightly, but its differences are about as far off as the measured ones are large. Against films' etch rates it's 27 kJ/mol (30%) off for Si, Ge and their compounds, and 44 (54%) too low for metals' oxides. It orders only 24 of 35 clear pairs of films rightly, and wrongly makes nitride faster than silica in dilute HF, and Ge slower than Si in H₂O₂.", "Water's own path also runs in such a bath, so a barrier above water's doesn't mean that this etchant slows the step."], "members": [{"member": "Si(OH)₂–O in the ring Si(OH)₂O(SiH₂O)", "note": "Associative.", "ωB97M-V": 22.5, "PBE0-D3(BJ)": 24.6, "LC-ωPBE-D3(BJ)": 26.2, "ωB97M-V in C-PCM": 23.5}, {"member": "Si(OH)₂–O in the ring Si(OH)₂O(SiH₂O)₂", "note": "Associative.", "ωB97M-V": 50.4, "PBE0-D3(BJ)": 49.0, "r²SCAN-D4": 41.5, "LC-ωPBE-D3(BJ)": 50.3, "ωB97M-V in C-PCM": 56.4}, {"member": "Si(OH)₂–O in the ring Si(OH)₂O(SiH₂O)₃", "note": "Associative.", "ωB97M-V": 62.6, "PBE0-D3(BJ)": 63.4, "r²SCAN-D4": 54.2, "LC-ωPBE-D3(BJ)": 61.4, "ωB97M-V in C-PCM": 68.4}, {"member": "Si(OH)₂–O in the ring Si(OH)₂O(SiH₂O)₄", "note": "Associative.", "ωB97M-V": 55.6, "PBE0-D3(BJ)": 60.9, "r²SCAN-D4": 55.9, "LC-ωPBE-D3(BJ)": 60.0, "ωB97M-V in C-PCM": 60.1}]}, {"quantity": "the path's highest free energy above the separate reactants at 25 °C, in kJ/mol", "methods_and_checks": ["Each cluster is a free molecule, whose name gives the bond that breaks after a dash, or as atoms 1 and 2 of its SMILES, and one step's rate isn't a film's etch rate. The functionals' values are def2-TZVPD single points by PySCF 2.15.1, in SMD water unless another continuum is named, on B3LYP-D4's structures, which a learned potential proposed, and with B3LYP-D4's vibrations. Any CCSD(T) is Psi4 1.11's DLPNO, with MP2's correction to the basis limit and ωB97M-V's solvation. The separate reactants are the cluster alone, and the etchant with its waters, each at 1 mol/L but for water, which is pure. Every method's barrier is along the path whose top is the lowest found by ωB97M-V, though it may start from a minimum beside that path, and every method's highest free energy is on that same path, which needn't be the lowest by the other methods. These calculations missed their check against measurements. ωB97M-V's barriers are 13 kJ/mol (17%) off on average for molecules in water, and order 49 of 53 clearly different pairs rightly, but its differences are about as far off as the measured ones are large. Against films' etch rates it's 27 kJ/mol (30%) off for Si, Ge and their compounds, and 44 (54%) too low for metals' oxides. It orders only 24 of 35 clear pairs of films rightly, and wrongly makes nitride faster than silica in dilute HF, and Ge slower than Si in H₂O₂.", "Water's own path also runs in such a bath, so a barrier above water's doesn't mean that this etchant slows the step."], "members": [{"member": "Si(OH)₂–O in the ring Si(OH)₂O(SiH₂O)", "ωB97M-V": 22.5, "PBE0-D3(BJ)": 22.6, "LC-ωPBE-D3(BJ)": 26.2, "ωB97M-V in C-PCM": 23.5}, {"member": "Si(OH)₂–O in the ring Si(OH)₂O(SiH₂O)₂", "ωB97M-V": 50.4, "PBE0-D3(BJ)": 49.0, "r²SCAN-D4": 41.5, "LC-ωPBE-D3(BJ)": 50.3, "ωB97M-V in C-PCM": 56.4}, {"member": "Si(OH)₂–O in the ring Si(OH)₂O(SiH₂O)₃", "ωB97M-V": 62.6, "PBE0-D3(BJ)": 63.4, "r²SCAN-D4": 54.2, "LC-ωPBE-D3(BJ)": 61.4, "ωB97M-V in C-PCM": 68.4}, {"member": "Si(OH)₂–O in the ring Si(OH)₂O(SiH₂O)₄", "ωB97M-V": 55.6, "PBE0-D3(BJ)": 56.8, "r²SCAN-D4": 49.3, "LC-ωPBE-D3(BJ)": 57.8, "ωB97M-V in C-PCM": 60.1}]}]}